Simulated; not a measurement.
{"series": "On Ru(0001) with an adatom, one Ru atom takes one hfac after another", "what_changes": "their number", "about": "These values are gathered from the members' own records, and the series may have further members that aren't given here. A pair of members is compared in the methods that have both. The methods disagree on it if two put it in opposite orders, each by more than any stated margin, and it's otherwise too close to tell if one is within that margin. Signs are counted likewise. A percentage is null where the mean size is within the margin. Agreement between methods doesn't show that they're right.", "quantities": [{"quantity": "the energy to take up the last ligand from its acid, in eV", "methods_and_checks": ["A model of a step in thermal atomic layer etching. Materials and reagents are varied systematically, so this pair needn't be a known or workable etch. Each value is the energy of its equation's right side less the left, so a large positive one is a very unfavourable step. What isn't in square brackets is a gas. Each gas is the one written molecule, though some would condense or form dimers, as those of Al and Ga do strongly. Plane-wave PAW DFT, with no zero-point terms. Learned potentials proposed the structures, r²SCAN+rVV10 converged them, and any other method is a single point on those. RPBE has no dispersion term, so can put a state that dispersion binds, as it does a large adsorbed molecule, far too high. This sort of step hasn't been checked against measurements on surfaces."], "members": [{"member": "1", "note": "[surface] + Hhfac → [Ru with 1 hfac] + 0.5 H₂. A ligand's carbon atoms bond to the terrace. The surface has reduced one hfac or more, by their Bader charges. hfac is hexafluoroacetylacetonate. Its own record lists a doubt.", "r²SCAN+rVV10": -2.18, "rev-vdW-DF2": -1.68}, {"member": "2", "note": "[Ru with 1 hfac] + Hhfac → [Ru with 2 hfac] + 0.5 H₂. A ligand's carbon atoms bond to the terrace. The surface has reduced one hfac or more, by their Bader charges. hfac is hexafluoroacetylacetonate. Its own record lists a doubt.", "r²SCAN+rVV10": -3.24, "rev-vdW-DF2": -2.59}, {"member": "3", "note": "[Ru with 2 hfac] + Hhfac → [Ru with 3 hfac] + 0.5 H₂. A ligand's carbon atoms bond to the terrace. The surface has reduced one hfac or more, by their Bader charges. hfac is hexafluoroacetylacetonate. Its own record lists a doubt.", "r²SCAN+rVV10": -1.61, "rev-vdW-DF2": -1.17, "RPBE": 0.42}]}, {"quantity": "the energy for the atom to leave with its ligands, in eV", "methods_and_checks": ["A model of a step in thermal atomic layer etching. Materials and reagents are varied systematically, so this pair needn't be a known or workable etch. Each value is the energy of its equation's right side less the left, so a large positive one is a very unfavourable step. What isn't in square brackets is a gas. Each gas is the one written molecule, though some would condense or form dimers, as those of Al and Ga do strongly. Plane-wave PAW DFT, with no zero-point terms. Learned potentials proposed the structures, r²SCAN+rVV10 converged them, and any other method is a single point on those. RPBE has no dispersion term, so can put a state that dispersion binds, as it does a large adsorbed molecule, far too high. This sort of step hasn't been checked against measurements on surfaces."], "members": [{"member": "1", "note": "[Ru with 1 hfac] → [flat surface] + Ru(hfac). A ligand's carbon atoms bond to the terrace. The surface has reduced one hfac or more, by their Bader charges. In r²SCAN+rVV10 another spin of Ru(hfac) lies within 0.3 eV, which the other methods didn't calculate and may prefer. Its own record lists a doubt.", "r²SCAN+rVV10": 5.3, "rev-vdW-DF2": 4.86}, {"member": "2", "note": "[Ru with 2 hfac] → [flat surface] + Ru(hfac)₂. A ligand's carbon atoms bond to the terrace. The surface has reduced one hfac or more, by their Bader charges. Its own record lists a doubt.", "r²SCAN+rVV10": 5.7, "rev-vdW-DF2": 4.85, "RPBE": 0.22}, {"member": "3", "note": "[Ru with 3 hfac] → [flat surface] + Ru(hfac)₃. A ligand's carbon atoms bond to the terrace. The surface has reduced one hfac or more, by their Bader charges. Its own record lists a doubt.", "r²SCAN+rVV10": 5.69, "rev-vdW-DF2": 4.44, "RPBE": -1.07}]}, {"quantity": "the energy of the whole removal from this site, in eV", "methods_and_checks": ["A model of a step in thermal atomic layer etching. Materials and reagents are varied systematically, so this pair needn't be a known or workable etch. Each value is the energy of its equation's right side less the left, so a large positive one is a very unfavourable step. What isn't in square brackets is a gas. Each gas is the one written molecule, though some would condense or form dimers, as those of Al and Ga do strongly. Plane-wave PAW DFT, with no zero-point terms. Learned potentials proposed the structures, r²SCAN+rVV10 converged them, and any other method is a single point on those. RPBE has no dispersion term, so can put a state that dispersion binds, as it does a large adsorbed molecule, far too high. This sort of step hasn't been checked against measurements on surfaces."], "members": [{"member": "1", "note": "[surface] + Hhfac → [flat surface] + Ru(hfac) + 0.5 H₂. In r²SCAN+rVV10 another spin of Ru(hfac) lies within 0.3 eV, which the other methods didn't calculate and may prefer. Its own record lists a doubt.", "r²SCAN+rVV10": 3.12, "rev-vdW-DF2": 3.18, "RPBE": 2.66}, {"member": "2", "note": "[surface] + 2 Hhfac → [flat surface] + Ru(hfac)₂ + H₂. Its own record lists a doubt.", "r²SCAN+rVV10": 0.29, "rev-vdW-DF2": 0.58, "RPBE": 0.57}, {"member": "3", "note": "[surface] + 3 Hhfac → [flat surface] + Ru(hfac)₃ + 1.5 H₂. Its own record lists a doubt.", "r²SCAN+rVV10": -1.33, "rev-vdW-DF2": -1.01, "RPBE": -0.31}], "agreement": {"margin": 0.03, "all methods but RPBE": {"on_each_member's_sign": {"agree": 3, "disagree": 0}, "on_each_pair's_order": {"agree": 3, "disagree": 0}}, "all methods": {"on_each_member's_sign": {"agree": 3, "disagree": 0}, "on_each_pair's_order": {"agree": 3, "disagree": 0}}, "rev-vdW-DF2 against r²SCAN+rVV10": {"on_each_member's_sign": {"agree": 3, "disagree": 0}, "on_each_pair's_order": {"agree": 3, "disagree": 0}, "mean_difference": 0.223, "mean_absolute_difference_as_percent_of_the_mean_size": 14.1, "mean_absolute_difference_in_changes_between_members_as_percent_of_their_mean_size": 5.8}, "RPBE against r²SCAN+rVV10": {"on_each_member's_sign": {"agree": 3, "disagree": 0}, "on_each_pair's_order": {"agree": 3, "disagree": 0}, "mean_difference": 0.28, "mean_absolute_difference_as_percent_of_the_mean_size": 37.1, "mean_absolute_difference_in_changes_between_members_as_percent_of_their_mean_size": 33.3}}}, {"quantity": "the energy of the whole removal from the bulk crystal, in eV", "methods_and_checks": ["A model of a step in thermal atomic layer etching. Materials and reagents are varied systematically, so this pair needn't be a known or workable etch. Each value is the energy of its equation's right side less the left, so a large positive one is a very unfavourable step. What isn't in square brackets is a gas. Each gas is the one written molecule, though some would condense or form dimers, as those of Al and Ga do strongly. Plane-wave PAW DFT, with no zero-point terms. Learned potentials proposed the structures, r²SCAN+rVV10 converged them, and any other method is a single point on those. RPBE has no dispersion term, so can put a state that dispersion binds, as it does a large adsorbed molecule, far too high. This sort of step hasn't been checked against measurements on surfaces."], "members": [{"member": "1", "note": "[Ru's share of the crystal] + Hhfac → Ru(hfac) + 0.5 H₂. In r²SCAN+rVV10 another spin of Ru(hfac) lies within 0.3 eV, which the other methods didn't calculate and may prefer. Its own record lists a doubt.", "r²SCAN+rVV10": 4.85, "rev-vdW-DF2": 4.91, "RPBE": 4.25}, {"member": "2", "note": "[Ru's share of the crystal] + 2 Hhfac → Ru(hfac)₂ + H₂. Its own record lists a doubt.", "r²SCAN+rVV10": 2.02, "rev-vdW-DF2": 2.31, "RPBE": 2.15}, {"member": "3", "note": "[Ru's share of the crystal] + 3 Hhfac → Ru(hfac)₃ + 1.5 H₂. Its own record lists a doubt.", "r²SCAN+rVV10": 0.41, "rev-vdW-DF2": 0.72, "RPBE": 1.28}], "agreement": {"margin": 0.03, "all methods but RPBE": {"on_each_member's_sign": {"agree": 3, "disagree": 0}, "on_each_pair's_order": {"agree": 3, "disagree": 0}}, "all methods": {"on_each_member's_sign": {"agree": 3, "disagree": 0}, "on_each_pair's_order": {"agree": 3, "disagree": 0}}, "rev-vdW-DF2 against r²SCAN+rVV10": {"on_each_member's_sign": {"agree": 3, "disagree": 0}, "on_each_pair's_order": {"agree": 3, "disagree": 0}, "mean_difference": 0.22, "mean_absolute_difference_as_percent_of_the_mean_size": 9.1, "mean_absolute_difference_in_changes_between_members_as_percent_of_their_mean_size": 5.6}, "RPBE against r²SCAN+rVV10": {"on_each_member's_sign": {"agree": 3, "disagree": 0}, "on_each_pair's_order": {"agree": 3, "disagree": 0}, "mean_difference": 0.133, "mean_absolute_difference_as_percent_of_the_mean_size": 22.0, "mean_absolute_difference_in_changes_between_members_as_percent_of_their_mean_size": 33.1}}}]}